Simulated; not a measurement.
{"subject": "Diffusion of N along the (10-11)[1-210] symmetric tilt boundary of Ti (hcp)", "series": ["Solutes and the host's own atoms diffusing along the (10-11)[1-210] symmetric tilt boundary of Ti (hcp), in which the moving element changes", "Diffusion of N along grain boundaries of Ti (hcp), in which the boundary changes", "Diffusion of N along the (10-11)[1-210] symmetric tilt boundary of metals, in which the host changes"], "method": "Plane-wave PAW r²SCAN, at a cutoff of 510 eV, with no spin–orbit coupling, zero-point energy, tunnelling or entropy. The periodic cell has 120 sites and one defect, 9.0 Å from its images. Its size is fixed, as are the atoms at its second boundary, 13.5 Å away. The perfect crystal's cell has 96 sites, and meshes that are about as dense. A learned potential proposed the defect's forms and the hops between them, some of several atoms at once, within about 4.5 Å of the boundary. An optimiser of ours then relaxed on r²SCAN's forces the forms that might be lowest, and the forms and saddles of the lowest routes, aiming at 0.03 eV/Å, on 5 k-points and with a Gaussian smearing of 0.25 eV. Those runs had no spin. Hops in which atoms pass from site to site in a ring round the cell were left out. Each relaxed hop was traced from end to end, in steps that move no atom by more than about 1 Å, so a short one may have no points but its ends and its top. No frequencies were calculated. Each energy is a single point on 25 k-points, with a search for lower electronic states, extrapolated from a smearing of 0.15 eV. There the program solves a few k-points and interpolates to the rest, and the search's trials take a coarser mesh. The other methods are such single points on r²SCAN's deciding structures, on 25 k-points, scaled to their own volume of Ti: PBEsol (480 eV, lengths × 0.9884) and RPBE (480 eV, lengths × 1.0113). Lengths, charges and moments are r²SCAN's. A route is a chain of hops that carries N on without end, at least partly along the named direction, and its migration barrier is its highest point over that defect's lowest form. Each activation energy counts from the lowest state in its own cell, so where the boundary binds the mover it can have a higher one than the crystal and still carry more. An activation energy adds the cost of forming that defect from the lowest state of N in the same cell, with the host's atoms taken from or given to the perfect crystal. N was made to travel only as an interstitial.", "known_errors": "In random cases without a gap, a second search, twice as hard and on another potential, changed the easiest direction's value by 0.03 eV on average (2% of the mean value), and by over 0.1 eV in 4 of 32, and the other direction's by 0.02 eV on average (1% of the mean value), and by over 0.1 eV in 3 of 32. In tests, mostly of metals' grain boundaries, a new search in a cell of about twice the area changed the easiest direction's value by 0.15 eV on average (8% of the mean value), and by over 0.1 eV in 7 of 12, and the other direction's by 0.13 eV on average (6% of the mean value), and by over 0.1 eV in 3 of 11. One ordered boundary or interface at 0 K isn't a real one, which is more disordered and has many routes.", "lab_check": "This sort missed its lab check, of activation energies in metals. Differences between guests in one metal were off by 0.41 eV, or 148% of their measured size. Differences between metals' self-diffusion were off by 0.50 eV, or 54% of their measured size. Most guests' measurements are of the triple product, which includes segregation, and were compared with the route's top over the guest in the perfect crystal. The median of three of our higher-energy boundaries stood for a polycrystal. Each was taken in its easiest direction, though a real polycrystal needs the harder ones too.", "clean_boundary": {"method": "r²SCAN", "crystal": "hcp", "disorientation_deg": 57.44, "energy_J_m2": 0.133, "excess_volume_A": 0.09, "work_of_separation_J_m2": 3.79, "roomiest_hole_radius_A": 2.05, "roomiest_hole_radius_in_the_bulk_A": 2.05, "repeat_in_coincidence_cells": 1, "found_by": "A search of 2,821 trials on interatomic potentials, ranked by the learned PET-MAD, varied the grains' slide, the boundary's number of atoms and its repeat, at the crystal's composition. r²SCAN relaxed the lowest candidates, and this is the lowest of those that ended soundly, or the simplest that ties with it."}, "in_the_perfect_crystal": [{"defect": "N on a site", "searched": {"PET-MAD": {"starts": 5, "forms": 1}, "r²SCAN": {"forms": 1}}, "forms": [{"form": "A", "N": {"neighbours_A": {"Ti": [2.01, 2.01, 2.02, 2.02, 2.04]}, "next_atom_beyond_those_A": 3.57, "Voronoi_volume_A3": 12.1, "from_the_nearest_Ti_site_A": 1.99}, "over_the_lowest_form_eV": {"r²SCAN": 0.0}}], "lowest_form_over_the_lowest_state_of_N_here_eV": {"r²SCAN": 2.9, "PBEsol": 2.77, "RPBE": 2.54}}, {"defect": "N as an interstitial", "searched": {"PET-MAD": {"starts": 23, "forms": 4, "paths": 56}, "r²SCAN": {"forms": 2, "paths": 1}}, "forms": [{"form": "A", "N": {"neighbours_A": {"Ti": [2.05, 2.06, 2.06, 2.06, 2.06, 2.06]}, "next_atom_beyond_those_A": 3.62, "Voronoi_volume_A3": 8.7}, "over_the_lowest_form_eV": {"r²SCAN": 0.0}}, {"form": "B", "N": {"neighbours_A": {"Ti": [1.95, 1.95, 2.06, 2.11, 2.11, 2.28]}, "next_atom_beyond_those_A": 3.54, "Voronoi_volume_A3": 9.0}, "over_the_lowest_form_eV": {"r²SCAN": 1.81}}], "lowest_form_over_the_lowest_state_of_N_here_eV": {"r²SCAN": 0.0, "PBEsol": 0.0, "RPBE": 0.0}, "main_hops": [{"hop": 1, "between_forms": ["B", "A"], "atoms_that_move_A": [["N", 1.67]], "N_at_the_top": {"neighbours_A": {"Ti": [1.92, 1.92, 2.05, 2.24, 2.41]}, "next_atom_beyond_those_A": 2.84, "Voronoi_volume_A3": 10.3}, "top_over_its_two_ends_eV": {"r²SCAN": [0.69, 2.5]}, "top_over_the_lowest_form_eV": {"r²SCAN": 2.5}}], "lowest_route_in_any_direction": {"hops_in_a_repeat": 4, "repeat_A": 4.64, "highest_hop": 1, "migration_barrier_eV": {"r²SCAN": 2.5, "PBEsol": 2.39, "RPBE": 2.3}}}], "at_the_boundary": [{"defect": "N on a site", "searched": {"PET-MAD": {"starts": 21, "forms": 5}, "r²SCAN": {"forms": 1}}, "forms": [{"form": "A", "N": {"height_A": 2.19, "neighbours_A": {"Ti": [2.03, 2.05, 2.06, 2.06, 2.07, 2.09]}, "next_atom_beyond_those_A": 3.64, "Voronoi_volume_A3": 8.8, "from_the_nearest_Ti_site_A": 1.98}, "host_atoms_well_off_their_sites": 1, "over_the_lowest_form_eV": {"r²SCAN": 0.0}}], "lowest_form_over_the_lowest_state_of_N_here_eV": {"r²SCAN": 1.59, "PBEsol": 1.43, "RPBE": 1.45}}, {"defect": "N as an interstitial", "searched": {"PET-MAD": {"starts": 61, "forms": 18, "paths": 462}, "r²SCAN": {"forms": 11, "paths": 11, "further_tops_looked_at": 37}}, "forms": [{"form": "A", "N": {"height_A": 0.0, "neighbours_A": {"Ti": [2.04, 2.04, 2.06, 2.06, 2.07, 2.07]}, "next_atom_beyond_those_A": 3.65, "Voronoi_volume_A3": 8.7}, "over_the_lowest_form_eV": {"r²SCAN": 0.0}}, {"form": "B", "N": {"height_A": 3.37, "neighbours_A": {"Ti": [2.06, 2.06, 2.06, 2.06, 2.06, 2.07]}, "next_atom_beyond_those_A": 3.49, "Voronoi_volume_A3": 8.7}, "over_the_lowest_form_eV": {"r²SCAN": 0.04}}, {"form": "C", "N": {"height_A": 2.2, "neighbours_A": {"Ti": [2.04, 2.04, 2.06, 2.06, 2.08, 2.09]}, "next_atom_beyond_those_A": 3.51, "Voronoi_volume_A3": 8.8}, "over_the_lowest_form_eV": {"r²SCAN": 0.05}}, {"form": "D", "N": {"height_A": 1.15, "neighbours_A": {"Ti": [2.03, 2.03, 2.05, 2.06, 2.07, 2.09]}, "next_atom_beyond_those_A": 3.62, "Voronoi_volume_A3": 8.7}, "over_the_lowest_form_eV": {"r²SCAN": 0.11}}, {"form": "E", "N": {"height_A": 0.0, "neighbours_A": {"Ti": [1.98, 1.98, 2.11, 2.13, 2.13, 2.13]}, "next_atom_beyond_those_A": 3.54, "Voronoi_volume_A3": 9.0, "moment_muB": 0.0}, "over_the_lowest_form_eV": {"r²SCAN": 1.69}}, {"form": "F", "N": {"height_A": 0.0, "neighbours_A": {"Ti": [1.88, 1.88, 1.95, 2.29, 2.29]}, "next_atom_beyond_those_A": 3.19, "Voronoi_volume_A3": 10.5}, "over_the_lowest_form_eV": {"r²SCAN": 1.84}}], "lowest_form_over_the_lowest_state_of_N_here_eV": {"r²SCAN": 0.0, "PBEsol": 0.0, "RPBE": 0.0}, "main_hops": [{"hop": 1, "between_forms": ["E", "C"], "atoms_that_move_A": [["N", 2.79], ["Ti", 0.85]], "N_at_the_top": {"height_A": 1.55, "neighbours_A": {"Ti": [1.98, 1.99, 2.05, 2.12]}, "next_atom_beyond_those_A": 2.43, "Voronoi_volume_A3": 10.3}, "top_over_its_two_ends_eV": {"r²SCAN": [0.47, 2.11]}, "top_over_the_lowest_form_eV": {"r²SCAN": 2.16}}, {"hop": 2, "between_forms": ["E", "F"], "atoms_that_move_A": [["Ti", 0.89]], "Ti_at_the_top": {"height_A": 0.0, "neighbours_A": {"Ti": [2.74, 2.74, 2.83, 2.83, 2.84, 2.85, 2.92, 2.98, 3.03, 3.04, 3.09, 3.49, 3.5], "N": [2.83]}, "next_atom_beyond_those_A": 4.1, "Voronoi_volume_A3": 17.1, "moment_muB": 0.38}, "top_over_its_two_ends_eV": {"r²SCAN": [0.47, 0.33]}, "top_over_the_lowest_form_eV": {"r²SCAN": 2.17}}, {"hop": 3, "between_forms": ["B", "D"], "atoms_that_move_A": [["N", 2.96]], "N_at_the_top": {"height_A": 1.87, "neighbours_A": {"Ti": [1.95, 2.01, 2.06, 2.08]}, "next_atom_beyond_those_A": 2.47, "Voronoi_volume_A3": 10.1, "moment_muB": 0.0}, "top_over_its_two_ends_eV": {"r²SCAN": [2.31, 2.24]}, "top_over_the_lowest_form_eV": {"r²SCAN": 2.34}}, {"hop": 4, "between_forms": ["C", "D"], "atoms_that_move_A": [["N", 2.26]], "N_at_the_top": {"height_A": 1.07, "neighbours_A": {"Ti": [1.95, 1.97, 2.03, 2.13]}, "next_atom_beyond_those_A": 2.61, "Voronoi_volume_A3": 10.3}, "top_over_its_two_ends_eV": {"r²SCAN": [2.31, 2.26]}, "top_over_the_lowest_form_eV": {"r²SCAN": 2.36}}, {"hop": 5, "between_forms": ["C", "B"], "atoms_that_move_A": [["N", 2.33]], "N_at_the_top": {"height_A": 3.43, "neighbours_A": {"Ti": [1.92, 1.93, 2.02, 2.2]}, "next_atom_beyond_those_A": 2.55, "Voronoi_volume_A3": 10.4}, "top_over_its_two_ends_eV": {"r²SCAN": [2.44, 2.45]}, "top_over_the_lowest_form_eV": {"r²SCAN": 2.49}}], "lowest_route_along_[1-210]": {"hops_in_a_repeat": 4, "repeat_A": {"[1-210]": 2.94, "[10-1-2]": 0.0}, "highest_hop": 2, "migration_barrier_eV": {"r²SCAN": 2.17, "PBEsol": 2.06, "RPBE": 2.0}}, "lowest_route_along_[10-1-2]": {"hops_in_a_repeat": 3, "repeat_A": {"[1-210]": 1.47, "[10-1-2]": 5.29}, "highest_hop": 5, "migration_barrier_eV": {"r²SCAN": 2.49, "PBEsol": 2.36, "RPBE": 2.27}}}], "result": {"in the perfect crystal": {"carried_in_r²SCAN_by": "N as an interstitial", "activation_energy_eV": {"r²SCAN": 2.5, "PBEsol": 2.39, "RPBE": 2.3}}, "along [1-210]": {"carried_in_r²SCAN_by": "N as an interstitial", "activation_energy_eV": {"r²SCAN": 2.17, "PBEsol": 2.06, "RPBE": 2.0}}, "along [10-1-2]": {"carried_in_r²SCAN_by": "N as an interstitial", "activation_energy_eV": {"r²SCAN": 2.49, "PBEsol": 2.36, "RPBE": 2.27}}, "segregation_energy_eV_negative_if_bound": {"r²SCAN": -0.06, "PBEsol": -0.04, "RPBE": -0.05}, "easiest_top_over_the_lowest_state_in_the_perfect_crystal_eV": {"r²SCAN": 2.11, "PBEsol": 2.02, "RPBE": 1.95}, "easiest_direction_less_the_perfect_crystal_eV": {"r²SCAN": -0.34, "PBEsol": -0.32, "RPBE": -0.3}, "agreement": "The methods agree on the sign. In r²SCAN, PBEsol and RPBE the activation energy is lower along the boundary. They span 0.04 eV, or 12% of the largest.", "with_the_segregation_energy_counted": {"about": "That difference plus the segregation energy is the change in the activation energy of the flux of N, while it's dilute and in equilibrium with the perfect crystal. A strongly bound one soon fills its sites, and then gains less.", "easiest_direction_less_the_perfect_crystal_eV": {"r²SCAN": -0.4, "PBEsol": -0.36, "RPBE": -0.35}, "agreement": "The methods agree on the sign. In r²SCAN, PBEsol and RPBE that flux has a lower activation energy along the boundary. They span 0.05 eV, or 13% of the largest."}, "log10_rates": {"about": "The common logarithm of (kT/h) exp(−E/kT), per second, with that activation energy as E. The prefactor is assumed, and entropies and correlation are left out, so it may be off by a few powers of ten.", "at_100_C": {"easiest direction": {"r²SCAN": -16.4, "PBEsol": -14.9, "RPBE": -14.1, "spread": 2.3}, "perfect crystal": {"r²SCAN": -20.9, "PBEsol": -19.4, "RPBE": -18.2, "spread": 2.7}}, "at_400_C": {"easiest direction": {"r²SCAN": -3.1, "PBEsol": -2.3, "RPBE": -1.8, "spread": 1.3}, "perfect crystal": {"r²SCAN": -5.6, "PBEsol": -4.7, "RPBE": -4.1, "spread": 1.5}}}}, "structures": {"of": "N as an interstitial, at the boundary, relaxed in r²SCAN", "cell_A": [[7.3393, -5.2894, 0.0], [7.3393, 5.2894, 0.0], [0.0, 0.0, 26.9414]], "boundary_at_z_A": 13.47, "symbols": "Ti Ti Ti Ti Ti Ti Ti Ti Ti Ti Ti Ti Ti Ti Ti Ti Ti Ti Ti Ti Ti Ti Ti Ti Ti Ti Ti Ti Ti Ti Ti Ti Ti Ti Ti Ti Ti Ti Ti Ti Ti Ti Ti Ti Ti Ti Ti Ti Ti Ti Ti Ti Ti Ti Ti Ti Ti Ti Ti Ti Ti Ti Ti Ti Ti Ti Ti Ti Ti Ti Ti Ti Ti Ti Ti Ti Ti Ti Ti Ti Ti Ti Ti Ti Ti Ti Ti Ti Ti Ti Ti Ti Ti Ti Ti Ti Ti Ti Ti Ti Ti Ti Ti Ti Ti Ti Ti Ti Ti Ti Ti Ti Ti Ti Ti Ti Ti Ti Ti Ti N", "lowest_form_A": [[1.47, 2.96, 0.0], [1.47, 0.16, 0.0], [4.4, 2.96, 0.0], [4.4, 0.16, 0.0], [7.34, 2.96, 0.0], [7.34, 0.16, 0.0], [10.28, 2.96, 0.0], [10.28, 0.16, 0.0], [13.21, 2.96, 0.0], [13.21, 0.16, 0.0], [0.0, 1.44, 2.1], [0.0, 4.23, 2.42], [1.47, 2.65, 4.33], [0.0, 0.18, 4.66], [0.0, 3.88, 6.56], [1.47, 1.42, 6.9], [1.47, 5.12, 8.8], [-0.0, 2.65, 9.13], [1.47, 1.03, 11.02], [1.47, 3.85, 11.4], [0.0, 2.32, 13.47], [-0.01, 5.18, 13.47], [1.47, 3.85, 15.54], [1.47, 1.03, 15.92], [-0.0, 2.65, 17.81], [1.47, 5.12, 18.14], [1.47, 1.42, 20.04], [0.0, 3.88, 20.38], [0.0, 0.18, 22.29], [1.47, 2.65, 22.61], [0.0, 4.23, 24.52], [0.0, 1.44, 24.84], [2.94, 1.44, 2.1], [2.94, 4.23, 2.42], [4.4, 2.65, 4.32], [2.93, 0.18, 4.66], [2.93, 3.88, 6.56], [4.4, 1.42, 6.89], [4.41, 5.12, 8.78], [2.94, 2.65, 9.13], [4.39, 1.09, 11.06], [4.43, 3.88, 11.33], [2.93, 2.32, 13.47], [2.95, 5.18, 13.47], [4.43, 3.88, 15.61], [4.39, 1.09, 15.88], [2.94, 2.65, 17.81], [4.41, 5.12, 18.16], [4.4, 1.42, 20.05], [2.93, 3.88, 20.38], [2.93, 0.18, 22.28], [4.4, 2.65, 22.62], [2.94, 4.23, 24.52], [2.94, 1.44, 24.84], [5.87, 1.44, 2.1], [5.87, 4.23, 2.42], [7.34, 2.65, 4.33], [5.87, 0.18, 4.66], [5.88, 3.88, 6.56], [7.34, 1.42, 6.9], [7.33, 5.12, 8.81], [5.87, 2.64, 9.12], [7.34, 1.06, 11.03], [7.33, 3.84, 11.36], [5.84, 2.34, 13.47], [5.88, 5.12, 13.47], [7.33, 3.84, 15.58], [7.34, 1.06, 15.91], [5.87, 2.64, 17.82], [7.33, 5.12, 18.13], [7.34, 1.42, 20.04], [5.88, 3.88, 20.38], [5.87, 0.18, 22.28], [7.34, 2.65, 22.61], [5.87, 4.23, 24.52], [5.87, 1.44, 24.84], [8.81, 1.44, 2.1], [8.81, 4.22, 2.42], [10.27, 2.65, 4.33], [8.81, 0.18, 4.66], [8.81, 3.88, 6.56], [10.27, 1.42, 6.9], [10.29, 5.12, 8.81], [8.81, 2.65, 9.13], [10.28, 1.06, 11.03], [10.28, 3.84, 11.36], [8.81, 2.36, 13.47], [8.81, 5.12, 13.47], [10.28, 3.84, 15.58], [10.28, 1.06, 15.91], [8.81, 2.65, 17.81], [10.28, 5.12, 18.13], [10.27, 1.42, 20.05], [8.81, 3.88, 20.38], [8.81, 0.18, 22.29], [10.28, 2.65, 22.61], [8.81, 4.22, 24.52], [8.81, 1.44, 24.84], [11.74, 1.44, 2.1], [11.74, 4.23, 2.42], [13.21, 2.65, 4.32], [11.74, 0.18, 4.66], [11.74, 3.88, 6.56], [13.22, 1.42, 6.89], [13.2, 5.12, 8.78], [11.74, 2.64, 9.12], [13.22, 1.09, 11.06], [13.19, 3.88, 11.33], [11.77, 2.34, 13.47], [11.73, 5.12, 13.47], [13.19, 3.88, 15.61], [13.22, 1.09, 15.88], [11.75, 2.64, 17.82], [13.2, 5.12, 18.16], [13.22, 1.42, 20.05], [11.74, 3.88, 20.38], [11.74, 0.18, 22.28], [13.21, 2.65, 22.62], [11.74, 4.23, 24.52], [11.74, 1.44, 24.84], [1.47, 3.77, 13.47]], "top_of_the_easiest_route_A": [[1.47, 2.96, 0.0], [1.47, 0.16, 0.0], [4.4, 2.96, 0.0], [4.4, 0.16, 0.0], [7.34, 2.96, 0.0], [7.34, 0.16, 0.0], [10.28, 2.96, 0.0], [10.28, 0.16, 0.0], [13.21, 2.96, 0.0], [13.21, 0.16, 0.0], [-0.0, 1.45, 2.1], [-0.0, 4.23, 2.42], [1.47, 2.65, 4.32], [0.0, 0.18, 4.65], [-0.02, 3.88, 6.56], [1.47, 1.44, 6.89], [1.46, 5.09, 8.78], [0.05, 2.65, 9.15], [1.37, 1.09, 11.3], [1.53, 4.0, 11.35], [-0.13, 2.64, 13.48], [0.03, 5.27, 13.47], [1.53, 4.0, 15.59], [1.38, 1.1, 15.64], [0.05, 2.65, 17.79], [1.46, 5.09, 18.16], [1.47, 1.44, 20.05], [-0.02, 3.88, 20.38], [0.0, 0.19, 22.29], [1.47, 2.66, 22.62], [-0.0, 4.23, 24.52], [-0.0, 1.45, 24.84], [2.94, 1.45, 2.1], [2.94, 4.23, 2.42], [4.4, 2.66, 4.34], [2.94, 0.18, 4.65], [2.94, 3.88, 6.59], [4.4, 1.43, 6.9], [4.38, 5.11, 8.81], [2.92, 2.63, 9.21], [4.45, 1.09, 11.09], [4.49, 3.87, 11.39], [3.08, 2.31, 13.47], [3.13, 5.14, 13.47], [4.49, 3.88, 15.55], [4.44, 1.1, 15.85], [2.92, 2.63, 17.74], [4.38, 5.11, 18.13], [4.4, 1.44, 20.04], [2.94, 3.88, 20.35], [2.94, 0.18, 22.29], [4.4, 2.66, 22.61], [2.94, 4.23, 24.53], [2.94, 1.45, 24.84], [5.87, 1.44, 2.1], [5.87, 4.22, 2.42], [7.34, 2.66, 4.33], [5.87, 0.19, 4.65], [5.88, 3.89, 6.55], [7.34, 1.42, 6.89], [7.38, 5.14, 8.83], [5.87, 2.68, 9.11], [7.32, 1.09, 10.98], [7.43, 3.83, 11.34], [5.93, 2.44, 13.47], [6.22, 5.25, 13.47], [7.43, 3.83, 15.6], [7.32, 1.09, 15.96], [5.88, 2.69, 17.83], [7.38, 5.15, 18.11], [7.34, 1.42, 20.05], [5.89, 3.89, 20.39], [5.87, 0.19, 22.29], [7.34, 2.66, 22.61], [5.87, 4.22, 24.52], [5.87, 1.45, 24.84], [8.8, 1.44, 2.1], [8.81, 4.23, 2.41], [10.27, 2.65, 4.32], [8.81, 0.17, 4.66], [8.8, 3.9, 6.56], [10.28, 1.41, 6.88], [10.25, 5.15, 8.8], [8.83, 2.66, 9.07], [10.29, 1.08, 11.01], [10.33, 3.86, 11.27], [8.89, 2.15, 13.47], [9.09, 4.76, 13.47], [10.33, 3.86, 15.67], [10.29, 1.08, 15.93], [8.83, 2.66, 17.87], [10.25, 5.15, 18.14], [10.28, 1.41, 20.06], [8.8, 3.9, 20.38], [8.81, 0.18, 22.28], [10.27, 2.65, 22.62], [8.81, 4.23, 24.53], [8.8, 1.45, 24.84], [11.75, 1.44, 2.1], [11.74, 4.22, 2.42], [13.21, 2.66, 4.34], [11.74, 0.18, 4.66], [11.73, 3.89, 6.55], [13.22, 1.42, 6.91], [13.2, 5.14, 8.79], [11.76, 2.66, 9.08], [13.17, 1.08, 10.99], [13.25, 3.87, 11.28], [11.74, 2.33, 13.47], [11.92, 5.06, 13.47], [13.24, 3.87, 15.66], [13.17, 1.08, 15.95], [11.76, 2.66, 17.86], [13.2, 5.14, 18.15], [13.22, 1.42, 20.03], [11.73, 3.89, 20.39], [11.74, 0.18, 22.28], [13.21, 2.66, 22.6], [11.74, 4.23, 24.52], [11.75, 1.44, 24.84], [1.33, 1.38, 13.46]]}, "run_times": ["search for forms and paths on the learned potential PET-MAD, 21 runs (96 to 121 atoms): 2 to 1,630 s each on 8 vCPUs (AMD EPYC, Intel Xeon).", "search for forms and paths on the learned potential PET-MAD (121 atoms): 3,458 s on 16 vCPUs (AMD EPYC).", "force constants on the learned potential PET-MAD, from which DFT's optimiser starts, 12 runs (120 to 121 atoms): 28 to 69 s each on 8 vCPUs (AMD EPYC, Intel Xeon).", "r²SCAN relaxations of forms, paths and saddles in the DFT code, 18 runs (120 to 121 atoms): 18 to 234 s each on one H100.", "r²SCAN single point, with a search for lower electronic states, in the DFT code, 13 runs (120 to 121 atoms): 53 to 175 s each on one H100.", "PBEsol stresses of the perfect crystal, for its lattice, in the DFT code (2 atoms): 13 s on 16 vCPUs (AMD EPYC).", "PBEsol single point, with a search for lower electronic states, in the DFT code, 7 runs (120 to 121 atoms): 24 to 31 s each on one H100.", "RPBE stresses of the perfect crystal, for its lattice, in the DFT code (2 atoms): 15 s on 16 vCPUs (AMD EPYC).", "RPBE single point, with a search for lower electronic states, in the DFT code, 7 runs (120 to 121 atoms): 27 to 31 s each on one H100.", "r²SCAN relaxations of forms, paths and saddles in the DFT code, 4 runs (96 to 97 atoms): 280 to 584 s each on 8 vCPUs (AMD EPYC 9755, Intel Xeon).", "r²SCAN single point, with a search for lower electronic states, in the DFT code, 5 runs (96 to 97 atoms): 1,083 to 2,799 s each on 8 vCPUs (AMD EPYC, AMD EPYC 9755).", "PBEsol single point, with a search for lower electronic states, in the DFT code, 4 runs (96 to 97 atoms): 453 to 632 s each on 8 vCPUs (AMD EPYC, AMD EPYC 9755).", "RPBE single point, with a search for lower electronic states, in the DFT code, 4 runs (96 to 97 atoms): 536 to 860 s each on 8 vCPUs (AMD EPYC, AMD EPYC 9755, Intel Xeon 6975P-C)."]}